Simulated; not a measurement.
{"material": "R-3m Bi₂Te₂Se(0001) on Pnnm Bi₂O₂S(110)", "family": "junctions of semiconductors and insulators", "design": {"substrate": "Bi2O2S", "film": "Bi2Te2Se", "fit": 1}, "method": "One abrupt interface between two stoichiometric slabs in vacuum, at 0 K, with the film strained to the substrate. Indices are on the axes of each space group's standard setting. Each crystal was relaxed beforehand in r²SCAN+rVV10 in VASP. The learned potential PET-MAD ranked its faces and endings, and with D3 chose the arrangement, and but for magnetic metals and some other magnets set the film's thinning and inner displacements and each slab's far face, which DFT holds as they are. r²SCAN+rVV10 in our DFT code (PAW, 480 eV, dipole correction) relaxed up to 6 Å on each side of the interface, and the same atoms of each slab alone, for up to three pairs of endings. The values are those of the pair with the highest work of separation less the cost of its two cuts, which is the potential's. Band edges are those of the unstrained bulk crystals in HSE06, plus any spin–orbit shift, lined up by the atoms' potentials in each slab's middle, and followed to the interface along any field there. The spin–orbit shifts of Bi₂O₂S and Bi₂Te₂Se are HSE06's own, on that build. They're how far the whole zone's edges move, against the mean potential, when the coupling is turned on.", "check_against_measurements": {"summary": "The valence offsets were compared with published measurements on 103 pairs, whatever face was measured, and the conduction offsets on 40, many of them derived from measured gaps. They were 0.91 and 0.93 eV off (root mean square). Half of the valence offsets were within 0.38 eV, but 19 missed by over 1 eV, and the worst by 3.9 eV. Sorted afterwards, those with a face that is said to be made neutral by a partly filled plane, or with a warning of a field, did no better than predicting no change, and those with a gap of over 6 eV were about 1.2 eV off. The work and the dipole are unchecked. About a fifth of the library was added after this comparison: most of its magnets, ordered alloys and semimetals, every crystal of over 24 atoms, and those with Pr, Nd or a noble gas.", "properties": {"valence offset": {"bar": "missed, with a mean error in a change of 0.92 eV, against a bar of 0.35 and 1.76 for predicting no change", "least_change_taken_as_resolved": "0.95 eV"}, "conduction offset": {"bar": "missed, with a mean error in a change of 0.70 eV, against a bar of 0.35 and 1.42 for predicting no change", "least_change_taken_as_resolved": "0.95 eV"}}}, "known_limit": "Our DFT code often warns that a k-mesh, which is shifted off Γ, lacks the crystal's symmetry. For 107 bulk crystals with that warning, the HSE06 gaps were within 0.1 eV of VASP's. Its effect on the slabs is untested.", "warnings": ["Nothing tests how far the two crystals would react in time, or whether this interface could be grown. Other faces, endings or oxygen contents can give very different values."], "caution": "Some of these results are doubtful; see the notes after them.", "substrate": {"formula": "Bi2O2S", "space_group": "Pnnm", "lattice_lengths_A": [3.871, 11.922, 3.836], "face": "(110)", "cells_in_the_ending": 1, "outer_planes_before_relaxing": "Bi, BiO at 0.5 Å, O at 0.9 Å, S₂ at 1.6 Å", "on_the_relaxed_bare_face": "each element's outermost atom lies at a depth of 0.0 Å for Bi, 0.1 Å for O and 1.2 Å for S", "hse06_gap_eV": 1.23, "r2scan_rvv10_gap_without_spin_orbit_coupling_eV": 1.17, "spin_orbit_coupling_included": true, "bare_ionisation_energy_eV": 5.1, "bare_electron_affinity_eV": 3.88}, "film": {"formula": "Bi2Te2Se", "space_group": "R-3m", "lattice_lengths_A": [4.306, 4.306, 30.945], "face": "(0001)", "cells_in_the_ending": 1, "outer_planes_before_relaxing": "Te, Bi at 1.8 Å", "on_the_relaxed_bare_face": "each element's outermost atom lies at a depth of 0.0 Å for Te, 1.8 Å for Bi and 3.6 Å for Se", "note": "The lattice lengths are the unstrained crystal's, and the bare levels the strained film's.", "hse06_gap_eV": 0.24, "r2scan_rvv10_gap_without_spin_orbit_coupling_eV": 0.54, "spin_orbit_coupling_included": true, "bare_ionisation_energy_eV": 5.41, "bare_electron_affinity_eV": 5.17}, "fit": "6 cells of Bi₂Te₂Se(0001) on 2 of Bi₂O₂S(110), with [10-10] along [001], in 96.2 Å² and 210 atoms; the film is strained by +2.9% and −3.0% in the plane and +0.6% along its normal", "values": {"valence_offset_eV": -0.26, "conduction_offset_eV": -1.24, "work_of_separation_J_per_m2": 0.28, "shortest_distance_across_A": 3.24, "interface_dipole_eV": 0.05, "alignment": "a broken gap (type III), with the lower conduction edge in Bi₂Te₂Se and the higher valence edge in Bi₂O₂S"}, "standard_errors": {}, "definitions": {"valence_offset_eV": "The film's valence edge less the substrate's.", "conduction_offset_eV": "The film's conduction edge less the substrate's.", "work_of_separation_J_per_m2": "The energy to part the interface into two relaxed slabs, with the film still strained.", "shortest_distance_across_A": "The shortest distance between an atom of the substrate and one of the film.", "interface_dipole_eV": "How far joining raises the film's levels against the substrate's, from where a common vacuum level puts them."}, "search": ["the learned potential PET-MAD, with D3's dispersion, relaxed 32 placings, and has a work of separation of 0.31 J/m² for this one", "Bi₂O₂S ends, before relaxing and in one cell of its face, in Bi, BiO at 0.5 Å, O at 0.9 Å, S₂ at 1.6 Å", "Bi₂Te₂Se ends, before relaxing and in one cell of its face, in Te, Bi at 1.8 Å"], "other_endings": [], "bonding": "shortest distance across 3.24 Å (Te–O, the film's atom first); contacts within 1.17 times their covalent radii and 0.7 Å of both atoms' shortest: none", "structure": {"cell_A": [[7.671, 0.0, 0.0], [0.0, 12.534, 0.0], [0.0, 0.0, 67.2]], "symbols": "Bi O Bi O S S O Bi O Bi Bi O Bi O S S O Bi O Bi Bi O Bi O S S O Bi O Bi Bi O Bi O S S O Bi O Bi Bi O Bi O S S O Bi O Bi Bi O Bi O S S O Bi O Bi Bi O Bi O S S O Bi O Bi Bi O Bi O S S O Bi O Bi Bi O Bi O S S O Bi O Bi Bi O Bi O S S O Bi O Bi Bi O Bi O S S O Bi O Bi Bi O Bi O S S O Bi O Bi Te Bi Se Bi Te Te Bi Se Bi Te Te Bi Se Bi Te Te Bi Se Bi Te Te Bi Se Bi Te Te Bi Se Bi Te Te Bi Se Bi Te Te Bi Se Bi Te Te Bi Se Bi Te Te Bi Se Bi Te Te Bi Se Bi Te Te Bi Se Bi Te Te Bi Se Bi Te Te Bi Se Bi Te Te Bi Se Bi Te Te Bi Se Bi Te Te Bi Se Bi Te Te Bi Se Bi Te", "substrate_atoms": 120, "positions_from_the_learned_potential_A": [[7.52, 1.4, 7.68], [1.91, 2.75, 7.75], [1.89, 7.72, 7.97], [7.67, 8.95, 8.16], [0.01, 5.87, 9.02], [1.98, 12.23, 8.89], [7.66, 2.37, 9.6], [1.89, 3.64, 9.71], [1.91, 8.57, 9.95], [7.66, 9.74, 10.23], [7.65, 0.64, 11.16], [1.92, 1.94, 11.49], [1.91, 6.81, 11.62], [7.67, 8.13, 11.84], [0.0, 4.78, 12.59], [1.92, 11.05, 12.59], [0.0, 1.41, 13.29], [1.92, 2.66, 13.6], [1.92, 7.54, 13.72], [0.0, 8.73, 14.2], [0.0, 12.17, 14.66], [1.92, 0.83, 15.14], [1.92, 5.71, 15.26], [0.0, 6.96, 15.57], [0.0, 3.59, 16.27], [1.92, 9.85, 16.27], [0.0, 0.21, 16.98], [1.92, 1.46, 17.28], [1.92, 6.34, 17.4], [0.0, 7.53, 17.88], [0.0, 10.98, 18.34], [1.92, 12.17, 18.82], [1.92, 4.52, 18.94], [0.0, 5.76, 19.25], [0.0, 2.39, 19.95], [1.92, 8.66, 19.95], [0.0, 11.55, 20.66], [1.92, 0.27, 20.97], [1.92, 5.15, 21.08], [0.0, 6.34, 21.56], [0.0, 9.78, 22.02], [1.92, 10.97, 22.5], [1.92, 3.32, 22.62], [0.0, 4.57, 22.93], [7.67, 1.19, 23.5], [1.92, 7.37, 23.62], [0.0, 10.39, 24.38], [1.92, 11.71, 24.61], [1.92, 4.03, 24.73], [0.0, 5.35, 25.05], [7.67, 8.78, 26.03], [1.92, 9.94, 26.25], [1.93, 2.36, 26.51], [0.01, 3.62, 26.61], [0.04, 0.12, 27.18], [1.92, 6.3, 27.34], [7.66, 9.57, 28.07], [1.91, 10.83, 28.26], [1.94, 3.26, 28.44], [0.03, 4.62, 28.55], [3.69, 1.4, 7.68], [5.75, 2.75, 7.75], [5.72, 7.72, 7.97], [3.83, 8.95, 8.16], [3.85, 5.87, 9.02], [5.81, 12.23, 8.89], [3.83, 2.37, 9.6], [5.73, 3.64, 9.71], [5.75, 8.57, 9.95], [3.82, 9.74, 10.23], [3.81, 0.64, 11.16], [5.75, 1.94, 11.49], [5.75, 6.81, 11.62], [3.83, 8.13, 11.84], [3.84, 4.78, 12.59], [5.75, 11.05, 12.59], [3.84, 1.41, 13.29], [5.75, 2.66, 13.6], [5.75, 7.54, 13.72], [3.84, 8.73, 14.2], [3.84, 12.17, 14.66], [5.75, 0.83, 15.14], [5.75, 5.71, 15.26], [3.84, 6.96, 15.57], [3.84, 3.59, 16.27], [5.75, 9.85, 16.27], [3.84, 0.21, 16.98], [5.75, 1.46, 17.28], [5.75, 6.34, 17.4], [3.84, 7.53, 17.88], [3.84, 10.98, 18.34], [5.75, 12.17, 18.82], [5.75, 4.52, 18.94], [3.84, 5.76, 19.25], [3.84, 2.39, 19.95], [5.75, 8.66, 19.95], [3.84, 11.55, 20.66], [5.75, 0.27, 20.97], [5.75, 5.15, 21.08], [3.84, 6.34, 21.56], [3.84, 9.78, 22.02], [5.75, 10.97, 22.5], [5.75, 3.32, 22.62], [3.84, 4.57, 22.93], [3.84, 1.18, 23.49], [5.75, 7.37, 23.61], [3.83, 10.39, 24.38], [5.76, 11.7, 24.6], [5.76, 4.02, 24.73], [3.84, 5.34, 25.05], [3.84, 8.78, 26.03], [5.75, 9.95, 26.24], [5.76, 2.38, 26.52], [3.85, 3.62, 26.61], [3.81, 0.11, 27.18], [5.77, 6.3, 27.32], [3.85, 9.57, 28.07], [5.74, 10.83, 28.25], [5.76, 3.27, 28.47], [3.87, 4.63, 28.54], [3.16, 10.1, 59.52], [4.49, 12.19, 57.77], [5.82, 10.1, 55.91], [3.32, 1.74, 54.08], [4.64, 12.19, 52.32], [5.79, 10.1, 49.14], [3.28, 1.75, 47.39], [4.57, 12.19, 45.54], [5.87, 10.1, 43.7], [7.19, 12.19, 41.94], [4.52, 12.19, 38.76], [5.84, 10.1, 37.01], [3.35, 10.09, 35.16], [4.71, 12.21, 33.33], [6.02, 10.07, 31.62], [3.16, 1.75, 59.52], [4.49, 3.84, 57.77], [5.82, 1.75, 55.91], [3.32, 5.92, 54.08], [4.64, 3.83, 52.32], [5.79, 1.75, 49.14], [3.28, 5.92, 47.39], [4.57, 3.83, 45.54], [5.87, 1.74, 43.7], [7.19, 3.83, 41.94], [4.52, 3.83, 38.76], [5.84, 1.75, 37.01], [3.35, 1.74, 35.16], [4.7, 3.81, 33.34], [6.0, 1.73, 31.52], [7.0, 12.19, 59.52], [0.65, 1.75, 57.77], [1.98, 12.19, 55.91], [7.15, 3.83, 54.08], [0.8, 1.74, 52.32], [1.96, 12.19, 49.14], [7.11, 3.84, 47.39], [0.74, 1.74, 45.54], [2.04, 12.19, 43.7], [3.36, 1.74, 41.94], [0.68, 1.75, 38.76], [2.0, 12.19, 37.01], [7.2, 12.18, 35.16], [0.78, 1.74, 33.34], [2.19, 12.23, 31.6], [3.16, 5.93, 59.52], [4.49, 8.02, 57.77], [5.82, 5.93, 55.91], [3.32, 10.1, 54.08], [4.64, 8.01, 52.32], [5.79, 5.92, 49.14], [3.28, 10.1, 47.39], [4.57, 8.01, 45.54], [5.87, 5.92, 43.7], [7.19, 8.01, 41.94], [4.52, 8.01, 38.76], [5.84, 5.92, 37.01], [3.35, 5.92, 35.15], [4.62, 8.0, 33.32], [5.99, 5.92, 31.58], [7.0, 3.84, 59.52], [0.65, 5.93, 57.77], [1.98, 3.84, 55.91], [7.15, 8.01, 54.08], [0.8, 5.92, 52.32], [1.96, 3.83, 49.14], [7.11, 8.01, 47.39], [0.74, 5.92, 45.54], [2.04, 3.83, 43.7], [3.36, 5.92, 41.94], [0.68, 5.92, 38.76], [2.0, 3.84, 37.01], [7.19, 3.85, 35.15], [0.85, 5.97, 33.33], [2.15, 3.84, 31.64], [7.0, 8.02, 59.52], [0.65, 10.11, 57.77], [1.98, 8.01, 55.91], [7.15, 12.19, 54.08], [0.8, 10.1, 52.32], [1.96, 8.01, 49.14], [7.11, 12.19, 47.39], [0.74, 10.1, 45.54], [2.04, 8.01, 43.7], [3.36, 10.1, 41.94], [0.68, 10.1, 38.76], [2.0, 8.01, 37.01], [7.18, 8.03, 35.16], [0.9, 10.08, 33.31], [2.17, 8.01, 31.49]], "relaxed_positions_A": [[7.52, 1.4, 7.68], [1.91, 2.75, 7.75], [1.89, 7.72, 7.97], [7.67, 8.95, 8.16], [0.01, 5.87, 9.02], [1.98, 12.23, 8.89], [7.66, 2.37, 9.6], [1.89, 3.64, 9.71], [1.91, 8.57, 9.95], [7.66, 9.74, 10.23], [7.65, 0.64, 11.16], [1.92, 1.94, 11.49], [1.91, 6.81, 11.62], [7.67, 8.13, 11.84], [0.0, 4.78, 12.59], [1.92, 11.05, 12.59], [0.0, 1.41, 13.29], [1.92, 2.66, 13.6], [1.92, 7.54, 13.72], [0.0, 8.73, 14.2], [0.0, 12.17, 14.66], [1.92, 0.83, 15.14], [1.92, 5.71, 15.26], [0.0, 6.96, 15.57], [0.0, 3.59, 16.27], [1.92, 9.85, 16.27], [0.0, 0.21, 16.98], [1.92, 1.46, 17.28], [1.92, 6.34, 17.4], [0.0, 7.53, 17.88], [0.0, 10.98, 18.34], [1.92, 12.17, 18.82], [1.92, 4.52, 18.94], [0.0, 5.76, 19.25], [0.0, 2.39, 19.95], [1.92, 8.66, 19.95], [0.0, 11.55, 20.66], [1.92, 0.27, 20.97], [1.92, 5.15, 21.08], [0.0, 6.34, 21.56], [0.0, 9.78, 22.02], [1.92, 10.97, 22.5], [1.92, 3.32, 22.62], [0.0, 4.57, 22.93], [7.67, 1.19, 23.54], [1.92, 7.34, 23.66], [0.0, 10.39, 24.39], [1.92, 11.7, 24.6], [1.92, 4.03, 24.73], [0.01, 5.34, 25.04], [7.66, 8.79, 26.03], [1.91, 9.93, 26.27], [1.93, 2.36, 26.51], [0.0, 3.6, 26.62], [0.03, 0.1, 27.26], [1.92, 6.27, 27.43], [7.65, 9.55, 28.08], [1.91, 10.79, 28.28], [1.93, 3.21, 28.46], [0.06, 4.58, 28.56], [3.69, 1.4, 7.68], [5.75, 2.75, 7.75], [5.72, 7.72, 7.97], [3.83, 8.95, 8.16], [3.85, 5.87, 9.02], [5.81, 12.23, 8.89], [3.83, 2.37, 9.6], [5.73, 3.64, 9.71], [5.75, 8.57, 9.95], [3.82, 9.74, 10.23], [3.81, 0.64, 11.16], [5.75, 1.94, 11.49], [5.75, 6.81, 11.62], [3.83, 8.13, 11.84], [3.84, 4.78, 12.59], [5.75, 11.05, 12.59], [3.84, 1.41, 13.29], [5.75, 2.66, 13.6], [5.75, 7.54, 13.72], [3.84, 8.73, 14.2], [3.84, 12.17, 14.66], [5.75, 0.83, 15.14], [5.75, 5.71, 15.26], [3.84, 6.96, 15.57], [3.84, 3.59, 16.27], [5.75, 9.85, 16.27], [3.84, 0.21, 16.98], [5.75, 1.46, 17.28], [5.75, 6.34, 17.4], [3.84, 7.53, 17.88], [3.84, 10.98, 18.34], [5.75, 12.17, 18.82], [5.75, 4.52, 18.94], [3.84, 5.76, 19.25], [3.84, 2.39, 19.95], [5.75, 8.66, 19.95], [3.84, 11.55, 20.66], [5.75, 0.27, 20.97], [5.75, 5.15, 21.08], [3.84, 6.34, 21.56], [3.84, 9.78, 22.02], [5.75, 10.97, 22.5], [5.75, 3.32, 22.62], [3.84, 4.57, 22.93], [3.84, 1.19, 23.54], [5.75, 7.33, 23.66], [3.83, 10.39, 24.39], [5.75, 11.7, 24.59], [5.76, 4.02, 24.74], [3.84, 5.34, 25.04], [3.84, 8.79, 26.03], [5.75, 9.94, 26.25], [5.77, 2.37, 26.52], [3.85, 3.6, 26.62], [3.81, 0.09, 27.26], [5.76, 6.27, 27.4], [3.85, 9.55, 28.08], [5.74, 10.82, 28.25], [5.76, 3.22, 28.49], [3.9, 4.6, 28.55], [3.16, 10.1, 59.56], [4.49, 12.2, 57.81], [5.82, 10.1, 55.95], [3.32, 1.74, 54.11], [4.64, 12.19, 52.36], [5.8, 10.1, 49.18], [3.28, 1.75, 47.42], [4.58, 12.19, 45.58], [5.88, 10.1, 43.73], [7.2, 12.19, 41.98], [4.52, 12.19, 38.8], [5.84, 10.1, 37.04], [3.35, 10.1, 35.19], [4.71, 12.22, 33.33], [6.01, 10.08, 31.64], [3.16, 1.75, 59.56], [4.49, 3.84, 57.81], [5.82, 1.75, 55.95], [3.32, 5.92, 54.11], [4.64, 3.83, 52.36], [5.8, 1.75, 49.18], [3.28, 5.92, 47.42], [4.58, 3.83, 45.58], [5.88, 1.74, 43.73], [7.2, 3.83, 41.98], [4.52, 3.84, 38.8], [5.84, 1.75, 37.04], [3.35, 1.74, 35.19], [4.69, 3.82, 33.33], [5.99, 1.74, 31.52], [7.0, 12.19, 59.56], [0.65, 1.75, 57.81], [1.99, 12.19, 55.95], [7.16, 3.83, 54.11], [0.8, 1.74, 52.36], [1.96, 12.19, 49.18], [7.12, 3.84, 47.42], [0.74, 1.75, 45.58], [2.04, 12.19, 43.73], [3.36, 1.74, 41.98], [0.68, 1.75, 38.8], [2.0, 12.19, 37.04], [7.18, 12.18, 35.19], [0.78, 1.74, 33.36], [2.17, 12.23, 31.6], [3.16, 5.93, 59.56], [4.49, 8.02, 57.81], [5.82, 5.93, 55.95], [3.32, 10.1, 54.11], [4.64, 8.01, 52.36], [5.8, 5.92, 49.18], [3.28, 10.1, 47.42], [4.58, 8.01, 45.58], [5.88, 5.92, 43.73], [7.2, 8.01, 41.98], [4.52, 8.01, 38.8], [5.84, 5.92, 37.04], [3.34, 5.92, 35.18], [4.63, 8.0, 33.35], [5.98, 5.94, 31.59], [7.0, 3.84, 59.56], [0.65, 5.93, 57.81], [1.99, 3.84, 55.95], [7.16, 8.01, 54.11], [0.8, 5.92, 52.36], [1.96, 3.84, 49.18], [7.12, 8.01, 47.42], [0.74, 5.92, 45.58], [2.04, 3.83, 43.73], [3.36, 5.92, 41.98], [0.68, 5.92, 38.8], [2.0, 3.84, 37.04], [7.18, 3.85, 35.18], [0.85, 5.95, 33.34], [2.14, 3.83, 31.64], [7.0, 8.02, 59.56], [0.65, 10.11, 57.81], [1.99, 8.02, 55.95], [7.16, 12.19, 54.11], [0.8, 10.1, 52.36], [1.96, 8.01, 49.18], [7.12, 12.19, 47.42], [0.74, 10.1, 45.58], [2.04, 8.01, 43.73], [3.36, 10.1, 41.98], [0.68, 10.1, 38.8], [2.0, 8.01, 37.04], [7.17, 8.02, 35.2], [0.9, 10.09, 33.33], [2.17, 8.01, 31.52]], "largest_force_eV_per_A": 0.044}, "notes_on_the_results": {"warnings": ["Spin–orbit coupling may close or invert Bi₂Te₂Se's gap, so its edges may be out by a few tenths of an eV.", "The gap is broken only by edges that were corrected afterwards, with no charge allowed to follow.", "The comparison with measurements had no search of the whole zone, and took every spin–orbit shift from r²SCAN, so it doesn't test how the edges of Bi₂O₂S and Bi₂Te₂Se are found here."]}, "run_times": ["structure search with the learned potential PET-MAD and D3 (210 atoms): 344 s on 16 vCPUs (AMD EPYC).", "r²SCAN+rVV10 potentials and edges of a bulk crystal in our DFT code, 2 runs (5 to 10 atoms): 5 to 8 s each on 16 vCPUs (AMD EPYC).", "HSE06 band edges of a bulk crystal in our DFT code, 2 runs (5 to 10 atoms): 10 to 12 s each on 16 vCPUs (AMD EPYC).", "r²SCAN+rVV10 relaxation of a slab in our DFT code, 3 runs (90 to 210 atoms): 77 to 958 s each on 16 vCPUs (AMD EPYC).", "r²SCAN+rVV10 single point of a slab in our DFT code (210 atoms): 279 s on 60 vCPUs (AMD EPYC).", "r²SCAN+rVV10 single point of a slab in our DFT code, 2 runs (90 to 120 atoms): 97 to 100 s each on 16 vCPUs (AMD EPYC).", "HSE06 band edges of Bi₂O₂S, at listed points and over the zone, in our DFT code (10 atoms): 16 s on 16 vCPUs (AMD EPYC).", "HSE06 band edges of Bi₂O₂S over the zone, without and with spin–orbit coupling, each started from r²SCAN, in our DFT code (10 atoms): 203 s on 16 vCPUs (Intel Xeon).", "HSE06 band edges of Bi₂Te₂Se, at listed points and over the zone, in our DFT code (5 atoms): 17 s on 16 vCPUs (Intel Xeon).", "HSE06 band edges of Bi₂Te₂Se over the zone, without and with spin–orbit coupling, each started from r²SCAN, in our DFT code (5 atoms): 172 s on 16 vCPUs (Intel Xeon)."]}